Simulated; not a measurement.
{"property": "nucleation of a metal on a surface: a small cluster, flat against heaped", "metal": "Ru", "atoms": 4, "substrate": "bare α-MoO₃(010)", "series": ["Ru clusters on bare α-MoO₃(010), by the number of atoms", "Clusters of 4 atoms on bare α-MoO₃(010), by the metal", "Clusters of 4 Ru atoms, by the substrate"], "slab": "The slab was cut from the bulk crystal, with one double layer of octahedra, of which the lower Mo and two in three of their O are held. Its cell has 72 atoms. The face's indices are those of the setting Pbnm. The slab is one sheet. A metal can give electrons to this oxide's low empty band. Its energies would then depend more on the cell, the k-mesh and any self-trapping, which weren't tested here.", "method": "Plane-wave PAW DFT, with a dipole correction, a 2×2 k-mesh shifted off Γ and 0.03 eV of Gaussian smearing, from which the energies are extrapolated to none. r²SCAN+rVV10 (cutoff 570 eV) chose the structures. PBEsol (510 eV) and rev-vdW-DF2 (510 eV) relaxed those again wherever they give a value, with no wider search. All are on r²SCAN+rVV10's lattice. HSE06+D3(BJ) (510 eV) gives single points on r²SCAN+rVV10's structures. In the DFT code each final energy had a search for lower electronic states with collinear spins, which doesn't try every magnetic order. There is no spin–orbit, zero-point or thermal term, and no vibrations were calculated. The free atom is in each method's lowest state, which needn't be the real atom's.", "search": "The learned potentials PET-MAD-S v1.6.0 and PET-OMat-S v1.0.0 (with D3) and a third one relaxed 490 random, grown and altered starts, and any that split or came within 4.3 Å of its periodic image was dropped. r²SCAN+rVV10 at 450 eV on a 1×1 k-mesh shifted off Γ began to relax 25 of their low structures, and went on with 8, of which 3 had the full settings. A potential also chose some of the relaxations' steps, but every structure here ends on DFT's own forces (at most 0.06 eV/Å, or 0.08 in the other relaxed methods).", "definitions": "A cluster is heaped if an atom sits on top of others, or stands over 1.2 Å above one and clearly further from the slab, so an upright one counts. Any other is called flat, and can be tilted, puckered or even three-dimensional. Either may be a saddle. One under which a bond of the slab has parted counts apart, as reacted. Reactions, alloying and defects weren't searched for. But for their difference, the energies are of the lower of flat and heaped, and a positive binding is a gain.", "known_errors": "This method missed our own marks against measurements. In r²SCAN+rVV10, dimers' binding on metals had a median error of 47% (0.09 eV; always guessing the measured median gives 34%), too strong in 6 of 14, with the right sign in 10 of 11 changes over 0.1 eV. Lone atoms' binding, nearly all on metals, had a median error of 26% (0.53 eV; always guessing the measured median gives 15%), too strong in 21 of 26, with the right sign in 48 of 62 changes over 0.1 eV. Whether the flat cluster of six is the lower gave the observed wetting in 50 of 59 pairs, and wrongly said 'wets' in 9 and 'does not wet' in 0, while guessing that metals alone are wetted gets 50. No nitride, silica or passivated face was among these. A search of twice the effort from another seed, on 25 random pairs of this sort, ended over 0.1 eV lower for 8 of 129 structures and as much higher for 1 (by at most 1.2 eV, or 11% of that one's binding against free atoms). It found 6 forms that the first hadn't, and missed 3. With a denser mesh (and a metal one layer thicker) or a wider sheet, the binding per atom of 12 clusters of four against free atoms moved by at most 0.09 eV (2%). Heaped less flat moved by at most 0.11 eV (10% of its mean size), but for one case whose new search missed the lowest heap, by 2.0 eV.", "doubts": ["Some of these results are doubtful; see the notes after them."], "energies_eV": {"heaped less flat, for the whole cluster (positive if flat is lower)": {"r²SCAN+rVV10": 0.94, "PBEsol": 1.34, "rev-vdW-DF2": 1.21, "HSE06+D3(BJ)": 0.92}, "binding per atom, against lone adatoms": {"r²SCAN+rVV10": 0.75, "PBEsol": 0.94, "rev-vdW-DF2": 0.91, "HSE06+D3(BJ)": 0.5}, "binding of the last atom, against a lone adatom": {"r²SCAN+rVV10": 0.98, "PBEsol": 1.35, "rev-vdW-DF2": 1.33}, "energy per atom over the bulk metal": {"r²SCAN+rVV10": 2.13, "PBEsol": 2.05, "rev-vdW-DF2": 2.05}, "binding per atom, against free atoms": {"r²SCAN+rVV10": 4.54, "PBEsol": 5.72, "rev-vdW-DF2": 5.11, "HSE06+D3(BJ)": 3.71}, "binding against two clusters, of 2 and 2 atoms": {"r²SCAN+rVV10": 0.76, "PBEsol": 0.77, "rev-vdW-DF2": 0.63, "HSE06+D3(BJ)": 0.49}}, "agreement_on_the_sign": {"heaped less flat, for the whole cluster (positive if flat is lower)": "all 4 methods agree", "binding per atom, against lone adatoms": "all 4 methods agree"}, "structures_in_r²SCAN+rVV10": {"surface_cell_ang": [[11.04, 0.0], [0.0, 11.71]], "flat": {"shape": "planar", "raised_atoms": 0, "distances_between_neighbours_ang": [2.4, 2.4, 2.42, 2.45, 2.45], "each_atom's_nearest_in_the_slab_ang": ["O 2.03, O 2.03", "O 1.97, O 2.10, O 2.20", "O 2.01, O 2.01", "O 1.97, O 2.10, O 2.20"], "heights_over_the_clean_slab's_highest_atom_but_H_ang": [0.33, 0.02, 0.18, 0.02], "largest_move_of_a_slab_atom_but_H_ang": 0.42, "bader_charge_e": 2.6, "atoms'_Hirshfeld_moments_muB": [0.0, 0.0, 0.0, 0.0], "moment_of_the_cell_muB": 0.0, "highest_filled_and_lowest_empty_level_on_the_mesh_from_the_vacuum_eV": [-5.79, -5.27], "binding_within_the_cluster_lifted_off_and_frozen_eV": 9.47, "binding_of_that_frozen_cluster_to_the_slab_eV": 8.69, "distance_to_its_periodic_image_ang": 7.5, "atoms_from_its_middle_ang": ["Ru 0.00 -2.07 0.19", "Ru -1.21 -0.02 -0.12", "Ru 0.00 2.11 0.04", "Ru 1.21 -0.02 -0.12"], "nearest_slab_atoms_ang": ["O -1.80 0.24 -1.98", "O 1.80 0.24 -1.98", "O -2.00 2.03 0.01", "O 2.00 2.03 0.01", "O -2.02 -1.94 0.08", "O 2.02 -1.94 0.07", "Mo -1.78 -1.81 -1.83", "Mo 1.78 -1.82 -1.83", "Mo -1.79 2.31 -1.87", "Mo 1.79 2.31 -1.87", "O 0.00 2.24 -2.60", "O 0.00 -1.74 -2.56", "O 1.80 -3.68 -1.97", "O -1.80 -3.68 -1.97", "O -1.85 4.08 -1.88", "O 1.85 4.08 -1.88"]}, "heaped": {"shape": "three-dimensional", "raised_atoms": 2, "distances_between_neighbours_ang": [2.31, 2.41, 2.48, 2.5, 2.55, 2.63], "each_atom's_nearest_in_the_slab_ang": ["O 1.97, O 1.97, O 2.08", "O 2.03", "O 2.03, O 2.21", "O 1.98, O 2.00"], "heights_over_the_clean_slab's_highest_atom_but_H_ang": [-1.14, 1.08, 0.94, 0.35], "largest_move_of_a_slab_atom_but_H_ang": 0.44, "bader_charge_e": 2.47, "atoms'_Hirshfeld_moments_muB": [0.3, 1.7, 1.6, 0.4], "moment_of_the_cell_muB": 4.0, "highest_filled_and_lowest_empty_level_on_the_mesh_from_the_vacuum_eV": [-5.42, -5.04], "binding_within_the_cluster_lifted_off_and_frozen_eV": 10.11, "binding_of_that_frozen_cluster_to_the_slab_eV": 7.11, "distance_to_its_periodic_image_ang": 8.8, "atoms_from_its_middle_ang": ["Ru -0.12 0.47 -1.45", "Ru -1.01 0.77 0.77", "Ru 1.26 0.36 0.63", "Ru -0.13 -1.60 0.04"], "nearest_slab_atoms_ang": ["O 1.63 0.14 -2.26", "O -1.94 0.13 -2.14", "O -2.09 -1.89 -0.13", "O 1.87 -1.64 -0.08", "O 2.07 2.02 -0.22", "O -2.19 2.13 -0.15", "O -0.15 2.18 -2.64", "Mo 1.76 2.28 -1.96", "Mo 1.62 -1.84 -1.96", "Mo -2.05 2.27 -1.92", "O -0.17 -1.92 -2.71", "Mo -1.97 -1.89 -1.93", "O -0.15 0.06 -4.65"]}}, "states_in_HSE06+D3(BJ)": {"flat": {"moment_of_the_cell_muB": 0.0, "highest_filled_and_lowest_empty_level_on_the_mesh_from_the_vacuum_eV": [-6.12, -4.96]}, "heaped": {"moment_of_the_cell_muB": 4.0, "highest_filled_and_lowest_empty_level_on_the_mesh_from_the_vacuum_eV": [-5.55, -4.74]}, "clean slab": {"band_edges_from_the_vacuum_on_a_2x2_mesh_through_Gamma_eV": [-9.62, -6.35]}, "D3's_part_of_heaped_less_flat_which_can_jump_with_coordination_eV": -0.04}, "lone_adatom": {"binding_against_the_free_atom_eV": {"r²SCAN+rVV10": 3.79, "PBEsol": 4.77, "rev-vdW-DF2": 4.2, "HSE06+D3(BJ)": 3.22}, "in_r²SCAN+rVV10": {"each_atom's_nearest_in_the_slab_ang": ["O 1.91, O 1.93, O 2.02"], "heights_over_the_clean_slab's_highest_atom_but_H_ang": [-0.03], "largest_move_of_a_slab_atom_but_H_ang": 0.37, "bader_charge_e": 0.99, "atoms'_Hirshfeld_moments_muB": [0.9], "moment_of_the_cell_muB": 0.0, "highest_filled_and_lowest_empty_level_on_the_mesh_from_the_vacuum_eV": [-6.41, -6.05]}}, "free_atom's_unpaired_electrons": {"r²SCAN+rVV10": 4.0, "PBEsol": 4.0, "rev-vdW-DF2": 4.0, "HSE06+D3(BJ)": 4.0}, "bulk_metal_cohesive_energy_eV": {"r²SCAN+rVV10": 6.67, "PBEsol": 7.77, "rev-vdW-DF2": 7.16}, "clean_slab_in_r²SCAN+rVV10": {"band_edges_from_the_vacuum_on_a_2x2_mesh_through_Gamma_eV": [-8.91, -6.58]}, "other_runs": "Those of the lone adatom, the clean slab and the other references are in this pair's record of two atoms, and each smaller cluster's in its own.", "notes_on_the_results": {"doubts": ["An atom of the heaped cluster of 3 lies 1.8 Å below the slab's highest atom but H, and so in the surface or a hollow of it.", "An atom of the heaped cluster lies 1.1 Å below the slab's highest atom but H, and so in the surface or a hollow of it.", "The program questioned the state or energy of the lone adatom in HSE06+D3(BJ) (dispersion_reference_change), the flat cluster in HSE06+D3(BJ) (dispersion_reference_change), the heaped cluster in HSE06+D3(BJ) (dispersion_reference_change) and the clean slab in HSE06+D3(BJ) (dispersion_reference_change)."]}, "run_times": ["relaxations with a learned potential, and not DFT, 5 runs (76 atoms): 1 to 16 s each on one shared H100.", "search for a cluster's structures on the learned potential PET-MAD-S v1.6.0 (76 atoms): 1,382 s on 8 vCPUs (AMD EPYC).", "search for a cluster's structures on the learned potential PET-OMat-S v1.0.0 (76 atoms): 971 s on 8 vCPUs (AMD EPYC).", "r²SCAN+rVV10 points of a first look at a cluster, in the DFT code, 11 runs (76 atoms): 253 to 964 s each on 8 vCPUs (AMD EPYC, AMD EPYC 9755, Intel Xeon).", "r²SCAN+rVV10 points of a first look at a cluster (first steps chosen on PET-MAD-S v1.6.0, corrected to them), in the DFT code, 8 runs (76 atoms): 320 to 1,577 s each on 8 vCPUs (AMD EPYC 9755, Intel Xeon).", "r²SCAN+rVV10 points of a first look at a cluster (first steps chosen on PET-OMat-S v1.0.0, corrected to them), in the DFT code, 6 runs (76 atoms): 309 to 802 s each on 8 vCPUs (AMD EPYC 9755, Intel Xeon).", "r²SCAN+rVV10 points that relax a cluster, in the DFT code (76 atoms): 1,042 s on 8 vCPUs (Intel Xeon).", "r²SCAN+rVV10 points that relax a cluster (first steps chosen on PET-OMat-S v1.0.0, corrected to them), in the DFT code, 4 runs (76 atoms): 673 to 5,072 s each on 8 vCPUs (AMD EPYC, Intel Xeon).", "r²SCAN+rVV10 points that relax a cluster (first steps chosen on PET-MAD-S v1.6.0, corrected to them), in the DFT code, 3 runs (76 atoms): 409 to 737 s each on 8 vCPUs (AMD EPYC, AMD EPYC 9755, Intel Xeon).", "r²SCAN+rVV10 points that relax a cluster, with the search for lower states, in the DFT code (76 atoms): 756 s on 16 vCPUs (AMD EPYC).", "r²SCAN+rVV10 points that relax a cluster, with the search for lower states (first steps chosen on PET-OMat-S v1.0.0, corrected to them), in the DFT code, 2 runs (76 atoms): 1,765 to 2,384 s each on 16 vCPUs (Intel Xeon).", "PBEsol points that relax a cluster, with the search for lower states, in the DFT code (76 atoms): 355 s on 16 vCPUs (Intel Xeon 6975P-C).", "rev-vdW-DF2 points that relax a cluster, with the search for lower states, in the DFT code (76 atoms): 221 s on 16 vCPUs (AMD EPYC).", "HSE06+D3(BJ) single point of a cluster on its slab, with the search for lower states, in the DFT code, 2 runs (76 atoms): 118 to 297 s each on one H100.", "r²SCAN+rVV10 single points of a cluster lifted off its slab, with the search for lower states, in the DFT code, 2 runs (4 atoms): 592 to 654 s each on 8 vCPUs (AMD EPYC 9755).", "PBEsol points that relax a cluster, with the search for lower states (first steps chosen on PET-OMat-S v1.0.0, corrected to them), in the DFT code (76 atoms): 447 s on 16 vCPUs (AMD EPYC).", "rev-vdW-DF2 points that relax a cluster, with the search for lower states (first steps chosen on PET-OMat-S v1.0.0, corrected to them), in the DFT code (76 atoms): 812 s on 16 vCPUs (Intel Xeon 6975P-C)."]}